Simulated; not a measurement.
{"series": "Bi clusters on bare CoSi₂(111), ending in a Si–Co–Si trilayer", "what_changes": "the number of atoms", "about": "These values are gathered from the members' own records, and the series may have further members that aren't given here. A pair of members is compared in the methods that have both. The methods disagree on it if two put it in opposite orders, each by more than any stated margin, and it's otherwise too close to tell if one is within that margin. Signs are counted likewise. A percentage is null where the mean size is within the margin. Agreement between methods doesn't show that they're right.", "quantities": [{"quantity": "heaped less flat, for the whole cluster (positive if flat is lower), in eV", "methods_and_checks": ["Slab DFT in our DFT code, on the lowest flat and heaped clusters that a search with learned potentials and DFT found. Each semilocal method relaxed those, and any hybrid's or VASP's values are single points. A positive binding is a gain. One that breaks or much stretches a bond of the slab counts as reacted, and is used only where no other was found, or where most clusters react. A cluster is heaped if an atom sits on top of others, or stands over 1.2 Å above one and clearly further from the slab, so an upright one counts. Any other is called flat, and can be tilted, puckered or even three-dimensional. Either may be a saddle. This method missed our own marks against measurements. In r²SCAN+rVV10, dimers' binding on metals had a median error of 47% (0.09 eV; always guessing the measured median gives 34%), too strong in 6 of 14, with the right sign in 10 of 11 changes over 0.1 eV. Lone atoms' binding, nearly all on metals, had a median error of 26% (0.53 eV; always guessing the measured median gives 15%), too strong in 21 of 26, with the right sign in 48 of 62 changes over 0.1 eV. Whether the flat cluster of six is the lower gave the observed wetting in 50 of 59 pairs, and wrongly said 'wets' in 9 and 'does not wet' in 0, while guessing that metals alone are wetted gets 50. No nitride, silica or passivated face was among these. The search can miss a form's lowest cluster, and the slab, its mesh or a sheet's cell can be too small. A search of twice the effort from another seed, on 25 random pairs whose surface mostly stays intact, ended over 0.1 eV lower for 8 of 129 structures and as much higher for 1 (by at most 1.2 eV, or 11% of that one's binding against free atoms). It found 6 forms that the first hadn't, and missed 3. With a denser mesh (and a metal one layer thicker) or a wider sheet, the binding per atom of 12 clusters of four against free atoms moved by at most 0.09 eV (2%). Heaped less flat moved by at most 0.11 eV (10% of its mean size), but for one case whose new search missed the lowest heap, by 2.0 eV."], "members": [{"member": "2 atoms", "r²SCAN+rVV10": 3.16, "RPBE": 2.5}, {"member": "3 atoms", "note": "Its own record lists doubts.", "r²SCAN+rVV10": 2.22, "RPBE": 1.88}, {"member": "4 atoms", "note": "Its own record lists doubts.", "r²SCAN+rVV10": 1.07, "RPBE": 0.94}, {"member": "5 atoms", "note": "Its own record lists doubts.", "r²SCAN+rVV10": 0.61, "RPBE": 0.28}, {"member": "6 atoms", "note": "Its own record lists doubts.", "r²SCAN+rVV10": 1.83, "RPBE": 1.58}], "agreement": {"margin": 0.05, "RPBE against r²SCAN+rVV10": {"on_each_member's_sign": {"agree": 5, "disagree": 0}, "on_each_pair's_order": {"agree": 10, "disagree": 0}, "mean_difference": -0.342, "mean_absolute_difference_as_percent_of_the_mean_size": 19.2, "mean_absolute_difference_in_changes_between_members_as_percent_of_their_mean_size": 18.4}}}, {"quantity": "binding of the last atom, against a lone adatom, in eV", "methods_and_checks": ["Slab DFT in our DFT code, on the lowest flat and heaped clusters that a search with learned potentials and DFT found. Each semilocal method relaxed those, and any hybrid's or VASP's values are single points. A positive binding is a gain. One that breaks or much stretches a bond of the slab counts as reacted, and is used only where no other was found, or where most clusters react. A cluster is heaped if an atom sits on top of others, or stands over 1.2 Å above one and clearly further from the slab, so an upright one counts. Any other is called flat, and can be tilted, puckered or even three-dimensional. Either may be a saddle. This method missed our own marks against measurements. In r²SCAN+rVV10, dimers' binding on metals had a median error of 47% (0.09 eV; always guessing the measured median gives 34%), too strong in 6 of 14, with the right sign in 10 of 11 changes over 0.1 eV. Lone atoms' binding, nearly all on metals, had a median error of 26% (0.53 eV; always guessing the measured median gives 15%), too strong in 21 of 26, with the right sign in 48 of 62 changes over 0.1 eV. Whether the flat cluster of six is the lower gave the observed wetting in 50 of 59 pairs, and wrongly said 'wets' in 9 and 'does not wet' in 0, while guessing that metals alone are wetted gets 50. No nitride, silica or passivated face was among these. The search can miss a form's lowest cluster, and the slab, its mesh or a sheet's cell can be too small. A search of twice the effort from another seed, on 25 random pairs whose surface mostly stays intact, ended over 0.1 eV lower for 8 of 129 structures and as much higher for 1 (by at most 1.2 eV, or 11% of that one's binding against free atoms). It found 6 forms that the first hadn't, and missed 3. With a denser mesh (and a metal one layer thicker) or a wider sheet, the binding per atom of 12 clusters of four against free atoms moved by at most 0.09 eV (2%). Heaped less flat moved by at most 0.11 eV (10% of its mean size), but for one case whose new search missed the lowest heap, by 2.0 eV."], "members": [{"member": "2 atoms", "r²SCAN+rVV10": -0.69, "RPBE": -0.68}, {"member": "3 atoms", "note": "Its own record lists doubts.", "r²SCAN+rVV10": -0.03, "RPBE": 0.08}, {"member": "4 atoms", "note": "Its own record lists doubts.", "r²SCAN+rVV10": -0.6, "RPBE": -0.64}, {"member": "5 atoms", "note": "Its own record lists doubts.", "r²SCAN+rVV10": -0.91, "RPBE": -1.0}, {"member": "6 atoms", "note": "Its own record lists doubts.", "r²SCAN+rVV10": 0.39, "RPBE": 0.44}], "agreement": {"margin": 0.05, "RPBE against r²SCAN+rVV10": {"on_each_member's_sign": {"agree": 4, "disagree": 0, "too_close_to_tell": 1}, "on_each_pair's_order": {"agree": 9, "disagree": 0, "too_close_to_tell": 1}, "mean_difference": 0.008, "mean_absolute_difference_as_percent_of_the_mean_size": 11.5, "mean_absolute_difference_in_changes_between_members_as_percent_of_their_mean_size": 15.0}}}]}